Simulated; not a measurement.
{"formula": "RaNpF6", "space_group": "Fm-3m", "property": "a calculation that gave no result", "of": {"calculation": "relaxation and ground state"}, "method": {"name": "r²SCAN", "program": "dft"}, "structure": {"cell": {"a": 9.668}, "sites": [["Ra", "4a", 0, 0, 0], ["Np", "4b", 0.5, 0.5, 0.5], ["F", "24e", 0.271, 0, 0]], "relaxed_in": null, "starting_structure": "a guess, made by putting other elements into another crystal's structure, with its cell estimated from like compounds, by learned potentials and a fit to DFT's volumes"}, "notes_on_the_results": {"notes": ["The electrons settled in another state when the bands were calculated."]}, "run_times": {"relaxation_and_ground_state": ["r²SCAN single point, 9 runs: from 4 s (8 atoms, 3×3×3 k-mesh, light settings) to 36 s (16 atoms, 16 k-points, spin-polarised, light settings) on 4 vCPUs (Intel Xeon), summing to 3.1 min.", "r²SCAN single point, 5 runs (16 atoms, spin-polarised): from 24 s (108 k-points) to 99 s (196 k-points) on 16 vCPUs (Intel Xeon), summing to 5.1 min.", "r²SCAN relaxation (8 atoms, 4×4×4 k-mesh, spin-polarised, 7 steps): 87 s on 4 vCPUs (Intel Xeon).", "r²SCAN relaxation, 5 runs (spin-polarised): from 25 s (8 atoms, 7×7×7 k-mesh, 5 steps) to 3.9 min (16 atoms, 196 k-points, 8 steps) on 16 vCPUs (Intel Xeon), summing to 8.3 min.", "r²SCAN single point with band energies, 4 runs (8 atoms, 4×4×4 k-mesh, bands at 20 k-points, spin-polarised): 21 to 32 s each on 4 vCPUs (Intel Xeon), summing to 1.7 min.", "r²SCAN single point with band energies (8 atoms, 4×4×4 k-mesh, bands at 20 k-points, spin-polarised): 16 s on 16 vCPUs (Intel Xeon).", "Together these used 4.1 vCPU-hours."]}}